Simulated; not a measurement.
{"formula": "GaAlBr4", "space_group": "Pnna", "property": "effective masses", "method": {"name": "r²SCAN+rVV10 without spin–orbit coupling or phonons, as the bare bands' conductivity masses, averaged over each edge's carriers at 300 K", "program": "The DFT code and BoltzTraP2 26.3.1", "known_error": "We have no test on bands as narrow as its holes', whose masses depend strongly on the functional, and whose real carriers often hop as small polarons, while in our tests the electrons' masses of 12 semiconductors were 8% off HSE06's."}, "notes": ["A carrier's mass is the harmonic mean over directions.", "The distance to the next band is the least at one k-point, among the states within 0.1 eV of the edge.", "Coordinates of k are in the reciprocal axes of the conventional cell.", "The remaining notes are on the crystal's structure and ground state.", "The gap of a halide in r²SCAN+rVV10 is typically 25 to 35% too narrow, by our tests."], "values": {"electron_mass_mₑ": 1.2, "electron_masses_by_direction_mₑ": {"along c": 0.73, "along a": 1.6, "along b": 1.9}, "electron_density_of_states_mass_mₑ": 2.0, "effective_density_of_conduction_states_at_300_K_per_cm3": 6.9e+19, "conduction_bottom_at": "near k = (0.5, 0.11, 0.5)", "distance_to_the_next_conduction_band_eV": 0.0, "hole_mass_mₑ": 3.5, "hole_masses_by_direction_mₑ": {"along c": 2.6, "along a": 3.3, "along b": 6.0}, "hole_density_of_states_mass_mₑ": 6.3, "effective_density_of_valence_states_at_300_K_per_cm3": 4e+20, "valence_top_at": "near k = (0, 0.44, 0)", "distance_to_the_next_valence_band_eV": 0.0}, "structure": {"cell": {"a": 7.502, "b": 9.853, "c": 9.952}, "sites": [["Ga", "4d", 0.1395, 0.25, 0.25], ["Al", "4c", 0.25, 0, 0.6813], ["Br", "8e", 0.0034, 0.0443, 0.8138], ["Br", "8e", 0.1674, 0.6838, 0.9496]], "relaxed_in": "r²SCAN+rVV10", "starting_structure": "a guess, made by putting other elements into another crystal's structure, and relaxing or resizing it with learned potentials"}, "ground_state": {"method": "r²SCAN+rVV10", "program": "dft", "energy_above_hull_meV_per_atom": 5, "magnetic_order": "none"}, "notes_on_the_results": {"notes": ["The remaining notes are on the crystal's structure and ground state.", "The crystal's relaxation began in space group P2_1/c with 24 atoms in the primitive cell, and ended within 0.03 Å of the higher symmetry of space group Pnna.", "The crystal's strongest bonds, judged by their lengths, formed chains before its relaxation, and now form a three-dimensional network."]}, "run_times": {"this_property": ["r²SCAN+rVV10 single point with band energies, 7 runs (24 atoms, 16 k-points): from 5 s (bands at 2 k-points) to 47 s (bands at 263 k-points) on 16 vCPUs, summing to 3.5 min.", "BoltzTraP2, band interpolation and Boltzmann transport (24 atoms, 11 bands, 693 irreducible k-points): 17 s on 4 vCPUs (AMD EPYC).", "Together these used 57 vCPU-minutes."]}}